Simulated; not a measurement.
{"subject": "Diffusion of Ni along the coincidence interface of Rh(111) with Al-terminated α-Al2O3(0001)", "series": ["Solutes and the host's own atoms diffusing along the coincidence interface of Rh(111) with Al-terminated α-Al2O3(0001), in which the moving element changes", "Diffusion of Ni along interfaces of Rh (fcc), in which the liner or cap changes"], "method": "Plane-wave PAW r²SCAN, at a cutoff of 540 eV, with no spin–orbit coupling, zero-point energy, tunnelling or entropy. The periodic cell has 164 sites and one defect, 9.3 Å from its images. Its size is fixed, as are the atoms at its second interface, 15.2 Å away through the Rh and 9.7 Å on the other side. The perfect crystal's cell has 108 sites, and meshes that are about as dense. A learned potential proposed the defect's forms and the hops between them, some of several atoms at once, from 4.5 Å into the Rh, where heights are negative, to 1.0 Å beyond the interface. The guest wasn't tried on the sites of the Al2O3 or inside that, where it may lie lower. An optimiser of ours then relaxed on r²SCAN's forces the forms that might be lowest, and the forms and saddles of the lowest routes, aiming at 0.03 eV/Å, on 6 k-points and with a Gaussian smearing of 0.25 eV. Hops in which atoms pass from site to site in a ring round the cell were left out. Each relaxed hop was traced from end to end, in steps that move no atom by more than about 1 Å, so a short one may have no points but its ends and its top. No frequencies were calculated. Each energy is a single point on 33 k-points, with a search for lower electronic states, extrapolated from a smearing of 0.15 eV. There the program solves a few k-points and interpolates to the rest, and the search's trials take a coarser mesh. The other methods are such single points on r²SCAN's deciding structures, on 33 k-points, scaled to their own volume of Rh: PBEsol (510 eV, lengths × 0.9943) and RPBE (510 eV, lengths × 1.0142). Lengths, charges and moments are r²SCAN's. A route is a chain of hops that carries Ni on without end, at least partly along the named direction, and its migration barrier is its highest point over that defect's lowest form. A guest and its vacancy or extra atom travel together, within about half the cell's width, so routes on which they part are left out. Each activation energy counts from the lowest state in its own cell, so where the interface binds the mover it can have a higher one than the crystal and still carry more. An activation energy adds the cost of forming that defect from the lowest state of Ni in the same cell, with the host's atoms taken from or given to the perfect crystal.", "known_errors": "In random cases without a gap, a second search, twice as hard and on another potential, changed the easiest direction's value by 0.03 eV on average (2% of the mean value), and by over 0.1 eV in 4 of 32, and the other direction's by 0.02 eV on average (1% of the mean value), and by over 0.1 eV in 3 of 32. In tests, mostly of metals' grain boundaries, a new search in a cell of about twice the area changed the easiest direction's value by 0.15 eV on average (8% of the mean value), and by over 0.1 eV in 7 of 12, and the other direction's by 0.13 eV on average (6% of the mean value), and by over 0.1 eV in 3 of 11. One ordered boundary or interface at 0 K isn't a real one, which is more disordered and has many routes.", "lab_check": "This sort missed its lab check, of activation energies along wires' interfaces. Differences between liners or caps were off by 0.39 eV, or 128% of their measured size. Real liners and caps are often amorphous, and ours are crystals.", "clean_interface": {"method": "r²SCAN", "surface_cells_of_wire_and_partner": [3, 1], "angle_between_their_shortest_lattice_vectors_deg": 30.0, "wire_strain_percent": 0, "partner_principal_strains_percent": [-2.2, -2.2], "wire_thickness_A": 15.2, "partner_thickness_A": 9.7, "wire_atoms_in_a_full_layer": 12, "wire_atoms_added_at_the_interface": 0, "wires_outer_layers": [{"atoms": 12, "spacing_from_the_partners_first_layer_A": 1.94}], "pairs_across_the_interface": {"Rh-Al": {"shortest_A": 2.54, "within_3.16_A": {"pairs_per_nm2": 16.0, "mean_A": 2.54}}, "Rh-O": {"shortest_A": 2.33, "within_2.5_A": {"pairs_per_nm2": 16.0, "mean_A": 2.33}}}, "work_of_separation_J_m2": 1.43, "work_of_parting_one_layer_within_the_wire_J_m2": 4.7, "found_by": "learned potentials' searches over translations and the number of the wire's atoms, with the lowest forms relaxed in r²SCAN. The orientation and termination were chosen, and the interface was kept sharp.", "works_between_the_materials": "They're of this form in a slab with the oxide's far face bare, since a second interface raises them."}, "in_the_perfect_crystal": [{"defect": "Ni on a site", "searched": {"PET-MAD": {"starts": 5, "forms": 1}, "r²SCAN": {"forms": 1}}, "forms": [{"form": "A", "Ni": {"neighbours_A": {"Rh": [2.67, 2.67, 2.67, 2.67, 2.67, 2.67, 2.67, 2.67, 2.67, 2.67, 2.67, 2.67]}, "next_atom_beyond_those_A": 3.79, "Voronoi_volume_A3": 13.4, "from_the_nearest_Rh_site_A": 0.0, "Bader_charge_e": 0.27, "moment_muB": 0.87}, "over_the_lowest_form_eV": {"r²SCAN": 0.0}}], "lowest_form_over_the_lowest_state_of_Ni_here_eV": {"r²SCAN": 0.0, "PBEsol": 0.0, "RPBE": 0.0}}, {"defect": "Ni in place of Rh, with one Rh vacancy", "searched": {"PET-MAD": {"starts": 20, "forms": 4, "paths": 9}, "r²SCAN": {"forms": 4, "paths": 2}}, "forms": [{"form": "A", "Ni": {"neighbours_A": {"Rh": [2.66, 2.66, 2.66, 2.67, 2.67, 2.67, 2.67, 2.67, 2.67, 2.67, 2.69, 2.69]}, "next_atom_beyond_those_A": 3.79, "Voronoi_volume_A3": 13.5, "from_the_nearest_Rh_site_A": 0.0, "Bader_charge_e": 0.25, "moment_muB": 0.81}, "emptiest_Rh_site_before_it_was_emptied": {"neighbours_A": {"Rh": [2.69, 2.69, 2.69, 2.69, 2.69, 2.69, 2.69, 2.69, 2.69, 2.69, 2.69, 2.69]}, "next_atom_beyond_those_A": 3.8, "Voronoi_volume_A3": 13.7}, "nearest_atom_to_that_site_now_A": 2.64, "Ni_to_that_A": 4.65, "over_the_lowest_form_eV": {"r²SCAN": 0.0}}, {"form": "B", "Ni": {"neighbours_A": {"Rh": [2.66, 2.66, 2.66, 2.66, 2.67, 2.67, 2.67, 2.67, 2.67, 2.67, 2.69, 2.69]}, "next_atom_beyond_those_A": 3.79, "Voronoi_volume_A3": 13.5, "from_the_nearest_Rh_site_A": 0.01, "Bader_charge_e": 0.28, "moment_muB": 0.91}, "emptiest_Rh_site_before_it_was_emptied": {"neighbours_A": {"Rh": [2.69, 2.69, 2.69, 2.69, 2.69, 2.69, 2.69, 2.69, 2.69, 2.69, 2.69, 2.69]}, "next_atom_beyond_those_A": 3.8, "Voronoi_volume_A3": 13.7}, "nearest_atom_to_that_site_now_A": 2.64, "Ni_to_that_A": 5.36, "over_the_lowest_form_eV": {"r²SCAN": 0.01}}, {"form": "C", "Ni": {"neighbours_A": {"Rh": [2.63, 2.63, 2.63, 2.63, 2.65, 2.65, 2.68, 2.68, 2.68, 2.68, 2.71]}, "next_atom_beyond_those_A": 3.74, "Voronoi_volume_A3": 14.3, "from_the_nearest_Rh_site_A": 0.03, "Bader_charge_e": 0.25, "moment_muB": 0.79}, "emptiest_Rh_site_before_it_was_emptied": {"neighbours_A": {"Rh": [2.69, 2.69, 2.69, 2.69, 2.69, 2.69, 2.69, 2.69, 2.69, 2.69, 2.69, 2.69]}, "next_atom_beyond_those_A": 3.8, "Voronoi_volume_A3": 13.7}, "nearest_atom_to_that_site_now_A": 2.63, "Ni_to_that_A": 2.65, "over_the_lowest_form_eV": {"r²SCAN": 0.05}}], "lowest_form_over_the_lowest_state_of_Ni_here_eV": {"r²SCAN": 1.8, "PBEsol": 2.03, "RPBE": 1.68}, "main_hops": [{"hop": 1, "between_forms": ["C", "C"], "atoms_that_move_A": [["Ni", 2.62]], "Ni_at_the_top": {"neighbours_A": {"Rh": [2.41, 2.41, 2.41, 2.41, 2.91, 2.91, 2.91, 2.91]}, "next_atom_beyond_those_A": 3.53, "Voronoi_volume_A3": 16.7, "Bader_charge_e": 0.37, "moment_muB": 1.08}, "top_over_its_two_ends_eV": {"r²SCAN": [1.12, 1.12]}, "top_over_the_lowest_form_eV": {"r²SCAN": 1.16}}, {"hop": 2, "between_forms": ["C", "C"], "atoms_that_move_A": [["Rh", 2.58]], "Rh_at_the_top": {"neighbours_A": {"Ni": [2.38], "Rh": [2.44, 2.47, 2.54, 2.78, 2.78, 3.04, 3.04]}, "next_atom_beyond_those_A": 3.4, "Voronoi_volume_A3": 17.1, "Bader_charge_e": 0.05, "moment_muB": 0.38}, "top_over_its_two_ends_eV": {"r²SCAN": [1.59, 1.59]}, "top_over_the_lowest_form_eV": {"r²SCAN": 1.63}}], "lowest_route_in_any_direction": {"hops_in_a_repeat": 4, "repeat_A": 2.69, "highest_hop": 2, "migration_barrier_eV": {"r²SCAN": 1.63, "PBEsol": 1.74, "RPBE": 1.52}}}, {"defect": "Ni as an interstitial, or on a site beside an interstitial Rh atom", "not_calculated": "The learned potential put this defect's forms, and any routes that it found, over 1 eV above another's."}], "at_the_interface": [{"defect": "Ni on a site", "searched": {"PET-MAD": {"starts": 20, "forms": 4}, "r²SCAN": {"forms": 4}}, "forms": [{"form": "A", "Ni": {"height_A": -0.93, "neighbours_A": {"O": [2.28], "Al": [2.51], "Rh": [2.58, 2.59, 2.59, 2.6, 2.67, 2.68, 2.73, 2.81, 2.81]}, "next_atom_beyond_those_A": 3.44, "Voronoi_volume_A3": 13.2, "from_the_nearest_Rh_site_A": 0.04, "moment_muB": 1.0}, "over_the_lowest_form_eV": {"r²SCAN": 0.0}}, {"form": "B", "Ni": {"height_A": -3.14, "neighbours_A": {"Rh": [2.61, 2.61, 2.61, 2.66, 2.66, 2.66, 2.67, 2.67, 2.67, 2.67, 2.67, 2.67]}, "next_atom_beyond_those_A": 3.79, "Voronoi_volume_A3": 13.2, "from_the_nearest_Rh_site_A": 0.01, "moment_muB": 1.09}, "over_the_lowest_form_eV": {"r²SCAN": 0.03}}], "lowest_form_over_the_lowest_state_of_Ni_here_eV": {"r²SCAN": 0.0, "PBEsol": 0.0, "RPBE": 0.0}}, {"defect": "Ni in place of Rh, with one Rh vacancy", "searched": {"PET-MAD": {"starts": 82, "forms": 50, "paths": 139}, "r²SCAN": {"forms": 13, "paths": 8, "further_tops_looked_at": 4}}, "forms": [{"form": "A", "Ni": {"height_A": -0.92, "neighbours_A": {"O": [2.26], "Al": [2.49], "Rh": [2.58, 2.59, 2.61, 2.63, 2.65, 2.67, 2.71, 2.82, 2.84]}, "next_atom_beyond_those_A": 3.44, "Voronoi_volume_A3": 13.2, "from_the_nearest_Rh_site_A": 0.05, "Bader_charge_e": 0.27, "moment_muB": 0.95}, "emptiest_Rh_site_before_it_was_emptied": {"height_A": -0.97, "neighbours_A": {"O": [2.33], "Al": [2.54], "Rh": [2.61, 2.61, 2.62, 2.62, 2.66, 2.67, 2.71, 2.84, 2.84]}, "next_atom_beyond_those_A": 3.47, "Voronoi_volume_A3": 13.5}, "nearest_atom_to_that_site_now_A": 2.37, "Ni_to_that_A": 4.65, "over_the_lowest_form_eV": {"r²SCAN": 0.0}}, {"form": "B", "Ni": {"height_A": -0.91, "neighbours_A": {"O": [2.23], "Al": [2.5], "Rh": [2.58, 2.58, 2.59, 2.6, 2.67, 2.68, 2.73, 2.82, 2.82]}, "next_atom_beyond_those_A": 3.42, "Voronoi_volume_A3": 13.1, "from_the_nearest_Rh_site_A": 0.07, "Bader_charge_e": 0.3, "moment_muB": 0.99}, "emptiest_Rh_site_before_it_was_emptied": {"height_A": -0.97, "neighbours_A": {"O": [2.33], "Al": [2.54], "Rh": [2.61, 2.61, 2.62, 2.62, 2.66, 2.67, 2.71, 2.84, 2.84]}, "next_atom_beyond_those_A": 3.47, "Voronoi_volume_A3": 13.5}, "nearest_atom_to_that_site_now_A": 2.37, "Ni_to_that_A": 4.63, "over_the_lowest_form_eV": {"r²SCAN": 0.02}}, {"form": "C", "Ni": {"height_A": -0.92, "neighbours_A": {"O": [2.25], "Al": [2.52], "Rh": [2.58, 2.58, 2.59, 2.63, 2.65, 2.73, 2.83, 2.86]}, "next_atom_beyond_those_A": 3.39, "Voronoi_volume_A3": 14.4, "from_the_nearest_Rh_site_A": 0.06, "Bader_charge_e": 0.31, "moment_muB": 1.0}, "emptiest_Rh_site_before_it_was_emptied": {"height_A": -0.97, "neighbours_A": {"O": [2.33], "Al": [2.54], "Rh": [2.61, 2.61, 2.62, 2.62, 2.66, 2.67, 2.71, 2.84, 2.84]}, "next_atom_beyond_those_A": 3.47, "Voronoi_volume_A3": 13.5}, "nearest_atom_to_that_site_now_A": 2.37, "Ni_to_that_A": 2.59, "over_the_lowest_form_eV": {"r²SCAN": 0.07}}, {"form": "D", "Ni": {"height_A": -0.93, "neighbours_A": {"O": [2.26], "Al": [2.52], "Rh": [2.59, 2.6, 2.6, 2.63, 2.66, 2.7, 2.78, 2.81]}, "next_atom_beyond_those_A": 3.45, "Voronoi_volume_A3": 14.3, "from_the_nearest_Rh_site_A": 0.04, "Bader_charge_e": 0.3, "moment_muB": 1.01}, "emptiest_Rh_site_before_it_was_emptied": {"height_A": -0.97, "neighbours_A": {"O": [2.33], "Al": [2.54], "Rh": [2.61, 2.61, 2.62, 2.62, 2.66, 2.67, 2.71, 2.84, 2.84]}, "next_atom_beyond_those_A": 3.47, "Voronoi_volume_A3": 13.5}, "nearest_atom_to_that_site_now_A": 2.37, "Ni_to_that_A": 2.6, "over_the_lowest_form_eV": {"r²SCAN": 0.09}}], "lowest_form_over_the_lowest_state_of_Ni_here_eV": {"r²SCAN": 1.0, "PBEsol": 1.04, "RPBE": 0.84}, "main_hops": [{"hop": 1, "between_forms": ["D", "C"], "atoms_that_move_A": [["Ni", 2.57]], "Ni_at_the_top": {"height_A": -0.53, "neighbours_A": {"O": [2.15, 2.33], "Rh": [2.39, 2.49, 2.61], "Al": [2.49]}, "next_atom_beyond_those_A": 2.95, "Voronoi_volume_A3": 15.4, "Bader_charge_e": 0.56, "moment_muB": 1.32}, "top_over_its_two_ends_eV": {"r²SCAN": [0.96, 0.98]}, "top_over_the_lowest_form_eV": {"r²SCAN": 1.06}}, {"hop": 2, "between_forms": ["D", "C"], "atoms_that_move_A": [["Rh", 2.51]], "Rh_at_the_top": {"height_A": -0.81, "neighbours_A": {"Ni": [2.4], "Rh": [2.47, 2.52], "O": [2.51, 2.56], "Al": [2.66]}, "next_atom_beyond_those_A": 3.02, "Voronoi_volume_A3": 16.4, "Bader_charge_e": 0.14, "moment_muB": 1.12}, "top_over_its_two_ends_eV": {"r²SCAN": [1.42, 1.45]}, "top_over_the_lowest_form_eV": {"r²SCAN": 1.52}}], "lowest_route_along_[-101]": {"hops_in_a_repeat": 12, "repeat_A": {"[-101]": 4.03, "[1-21]": 2.33}, "highest_hop": 2, "migration_barrier_eV": {"r²SCAN": 1.52, "PBEsol": 1.62, "RPBE": 1.45}}, "lowest_route_along_[1-21]": {"hops_in_a_repeat": 12, "repeat_A": {"[-101]": 4.03, "[1-21]": 2.33}, "highest_hop": 2, "migration_barrier_eV": {"r²SCAN": 1.52, "PBEsol": 1.62, "RPBE": 1.45}}}, {"defect": "Ni as an interstitial, or on a site beside an interstitial Rh atom", "searched": {"PET-MAD": {"starts": 116, "paths": 414}, "r²SCAN": {"paths": 4, "further_tops_looked_at": 15}}, "main_hops": [{"hop": 1, "between_forms": ["D", "B"], "atoms_that_move_A": [["Ni", 2.13], ["Al", 1.19]], "Ni_at_the_top": {"height_A": 0.27, "neighbours_A": {"O": [1.87, 1.89]}, "next_atom_beyond_those_A": 2.2, "Voronoi_volume_A3": 10.1, "Bader_charge_e": 0.62, "moment_muB": 0.6}, "top": "Its higher end, as no barrier was found between the two."}, {"hop": 2, "between_forms": ["C", "D"], "atoms_that_move_A": [["Al", 1.24], ["Al", 1.07]], "Al_at_the_top": {"height_A": 1.44, "neighbours_A": {"O": [1.7, 1.7, 1.71]}, "next_atom_beyond_those_A": 2.37, "Voronoi_volume_A3": 9.0, "Bader_charge_e": 2.55, "moment_muB": 0.0}}], "lowest_route_along_[-101]": {"hops_in_a_repeat": 4, "repeat_A": {"[-101]": 4.03, "[1-21]": 2.33}, "highest_hop": 2}, "lowest_route_along_[1-21]": {"hops_in_a_repeat": 4, "repeat_A": {"[-101]": 4.03, "[1-21]": 2.33}, "highest_hop": 2}}], "result": {"in the perfect crystal": {"carried_in_r²SCAN_by": "Ni in place of Rh, with one Rh vacancy", "activation_energy_eV": {"r²SCAN": 3.44, "PBEsol": 3.77, "RPBE": 3.19}}, "along [-101]": {"carried_in_r²SCAN_by": "Ni in place of Rh, with one Rh vacancy", "activation_energy_eV": {"r²SCAN": 2.52, "PBEsol": 2.66, "RPBE": 2.29}}, "along [1-21]": {"carried_in_r²SCAN_by": "Ni in place of Rh, with one Rh vacancy", "activation_energy_eV": {"r²SCAN": 2.52, "PBEsol": 2.66, "RPBE": 2.29}}, "segregation_energy_eV_negative_if_bound": {"r²SCAN": -0.26, "PBEsol": -0.17, "RPBE": -0.16}, "easiest_top_over_the_lowest_state_in_the_perfect_crystal_eV": {"r²SCAN": 2.26, "PBEsol": 2.49, "RPBE": 2.13}, "easiest_direction_less_the_perfect_crystal_eV": {"r²SCAN": -0.92, "PBEsol": -1.11, "RPBE": -0.91}, "agreement": "The methods agree on the sign. In r²SCAN, PBEsol and RPBE the activation energy is lower along the interface. They span 0.20 eV, or 18% of the largest.", "with_the_segregation_energy_counted": {"about": "That difference plus the segregation energy is the change in the activation energy of the flux of Ni, while it's dilute and in equilibrium with the perfect crystal. A strongly bound one soon fills its sites, and then gains less.", "easiest_direction_less_the_perfect_crystal_eV": {"r²SCAN": -1.17, "PBEsol": -1.28, "RPBE": -1.06}, "agreement": "The methods agree on the sign. In r²SCAN, PBEsol and RPBE that flux has a lower activation energy along the interface. They span 0.22 eV, or 17% of the largest."}, "log10_rates": {"about": "The common logarithm of (kT/h) exp(−E/kT), per second, with that activation energy as E. The prefactor is assumed, and entropies and correlation are left out, so it may be off by a few powers of ten.", "at_100_C": {"easiest direction": {"r²SCAN": -21.1, "PBEsol": -23.0, "RPBE": -18.0, "spread": 5.0}, "perfect crystal": {"r²SCAN": -33.6, "PBEsol": -38.0, "RPBE": -30.2, "spread": 7.8}}, "at_400_C": {"easiest direction": {"r²SCAN": -5.7, "PBEsol": -6.8, "RPBE": -4.0, "spread": 2.8}, "perfect crystal": {"r²SCAN": -12.6, "PBEsol": -15.1, "RPBE": -10.7, "spread": 4.4}}}}, "structures": {"of": "Ni in place of Rh, with one Rh vacancy, at the interface, relaxed in r²SCAN", "cell_A": [[8.0621, 4.6546, 0.0], [-8.0621, 4.6546, 0.0], [0.0, 0.0, 24.9]], "interface_at_z_A": 12.45, "symbols": "O O O Al O O O Al O O O Al O O O Al Rh Rh Rh Rh Rh Rh Rh Rh Rh Rh Rh Rh Al O O O Al Al O O O Al Al O O O Al Al Al O O O Al Al O O O Al Al O O O Al Al Al O O O Al Al O O O Al Al O O O Al Al Al O O O Al Al O O O Al Al O O O Al Al Rh Rh Rh Rh Rh Rh Rh Rh Rh Rh Rh Rh Rh Rh Rh Rh Rh Rh Rh Rh Rh Rh Rh Rh Rh Rh Rh Rh Rh Rh Rh Rh Rh Rh Rh Rh Rh Rh Rh Rh Rh Rh Rh Rh Rh Rh Rh Rh Rh Rh Rh Rh Rh Rh Rh Rh Rh Rh Rh Rh Rh Rh Rh Rh Rh Rh Rh Rh Rh Rh Ni", "lowest_form_A": [[1.31, 0.84, 20.36], [2.65, 3.04, 20.36], [0.08, 3.1, 20.36], [-1.34, 2.33, 20.96], [-2.72, 3.17, 20.36], [-1.38, 5.37, 20.36], [-3.95, 5.43, 20.36], [-5.37, 4.66, 20.96], [5.34, 3.17, 20.36], [6.68, 5.37, 20.36], [4.11, 5.43, 20.36], [2.69, 4.66, 20.96], [1.31, 5.5, 20.36], [2.65, 7.69, 20.36], [0.08, 7.76, 20.36], [-1.34, 6.98, 20.96], [1.34, 3.87, 23.28], [0.01, 1.55, 23.28], [2.69, 1.56, 23.28], [-2.7, 6.2, 23.28], [-4.02, 3.88, 23.28], [-1.34, 3.89, 23.28], [5.37, 6.2, 23.28], [4.04, 3.88, 23.28], [6.72, 3.89, 23.28], [1.34, 8.53, 23.28], [0.01, 6.2, 23.28], [2.69, 6.22, 23.28], [-0.01, -0.01, 13.42], [1.42, 3.79, 13.79], [0.04, 1.66, 13.8], [2.61, 1.54, 13.78], [-1.35, 2.32, 14.78], [1.36, 2.33, 15.03], [-1.34, 0.87, 15.96], [-0.08, 3.06, 15.96], [-2.6, 3.05, 15.96], [0.0, 0.0, 16.9], [-1.34, 2.33, 17.38], [0.02, 1.44, 18.18], [2.77, 1.62, 18.18], [1.25, 3.92, 18.18], [1.35, 2.33, 19.24], [0.0, 0.0, 19.49], [-4.02, 2.33, 13.42], [-2.59, 6.09, 13.88], [-4.0, 4.0, 13.79], [-1.47, 3.83, 13.79], [-5.36, 4.67, 14.77], [-2.68, 4.67, 15.05], [-5.36, 3.2, 15.96], [-4.12, 5.38, 15.99], [-6.64, 5.38, 15.95], [-4.03, 2.32, 16.9], [-5.36, 4.66, 17.39], [-4.01, 3.77, 18.18], [-1.26, 3.94, 18.18], [-2.79, 6.24, 18.19], [-2.68, 4.65, 19.24], [-4.03, 2.33, 19.49], [4.13, 2.26, 13.29], [5.46, 6.1, 13.78], [4.07, 3.94, 13.78], [6.59, 3.83, 13.79], [2.7, 4.63, 14.76], [5.38, 4.64, 15.03], [2.7, 3.2, 15.97], [3.95, 5.38, 15.95], [1.43, 5.37, 15.96], [4.04, 2.33, 16.9], [2.69, 4.65, 17.38], [4.05, 3.77, 18.18], [6.81, 3.95, 18.18], [5.28, 6.24, 18.18], [5.38, 4.65, 19.24], [4.03, 2.33, 19.49], [-0.02, 4.66, 13.43], [1.44, 8.45, 13.8], [0.04, 6.33, 13.8], [2.58, 6.17, 13.8], [-1.35, 6.97, 14.8], [1.35, 6.98, 15.04], [-1.32, 5.52, 15.99], [-0.08, 7.72, 15.96], [-2.59, 7.71, 15.99], [0.01, 4.65, 16.91], [-1.34, 6.98, 17.39], [0.03, 6.1, 18.18], [2.77, 6.27, 18.18], [1.25, 8.57, 18.18], [1.35, 6.98, 19.24], [0.0, 4.66, 19.49], [-1.35, 0.79, 0.55], [-2.68, 3.1, 0.55], [-0.02, 3.1, 0.55], [-0.01, 0.0, 2.73], [-1.35, 2.33, 2.74], [1.34, 2.33, 2.73], [-2.7, 1.56, 4.95], [-0.01, 1.56, 4.94], [2.67, 1.56, 4.94], [-1.36, 0.78, 7.15], [-2.7, 3.11, 7.14], [-0.02, 3.12, 7.14], [-0.02, 0.0, 9.35], [-1.38, 2.33, 9.33], [1.32, 2.35, 9.32], [-0.06, 1.65, 11.5], [2.6, 1.52, 11.49], [-5.38, 3.12, 0.55], [-6.71, 5.42, 0.55], [-4.05, 5.43, 0.55], [-4.04, 2.33, 2.73], [-5.38, 4.66, 2.75], [-2.7, 4.66, 2.72], [-6.73, 3.88, 4.96], [-4.05, 3.89, 4.94], [-1.36, 3.89, 4.94], [-5.39, 3.11, 7.15], [-6.73, 5.44, 7.15], [-4.05, 5.44, 7.15], [-4.03, 2.33, 9.35], [-5.38, 4.66, 9.34], [-2.7, 4.69, 9.34], [-6.66, 3.84, 11.5], [-4.01, 4.0, 11.5], [-1.48, 3.87, 11.49], [2.68, 3.12, 0.55], [1.35, 5.42, 0.55], [4.01, 5.43, 0.55], [4.02, 2.33, 2.73], [2.68, 4.66, 2.75], [5.37, 4.66, 2.73], [1.33, 3.88, 4.96], [4.02, 3.89, 4.94], [6.7, 3.89, 4.94], [2.67, 3.11, 7.15], [1.33, 5.44, 7.15], [4.01, 5.44, 7.15], [4.04, 2.32, 9.36], [2.67, 4.66, 9.33], [5.36, 4.66, 9.32], [1.4, 3.84, 11.51], [4.03, 3.99, 11.49], [6.59, 3.82, 11.49], [-1.35, 5.45, 0.55], [-2.68, 7.75, 0.55], [-0.02, 7.76, 0.55], [-0.01, 4.66, 2.73], [-1.35, 6.99, 2.74], [1.34, 6.99, 2.72], [-2.7, 6.22, 4.95], [-0.01, 6.21, 4.94], [2.67, 6.21, 4.94], [-1.36, 5.44, 7.15], [-2.7, 7.76, 7.14], [-0.02, 7.77, 7.14], [-0.03, 4.66, 9.36], [-1.39, 6.97, 9.35], [1.32, 7.0, 9.32], [-0.06, 6.3, 11.49], [2.6, 6.18, 11.51], [-2.64, 1.51, 11.53]], "top_of_the_easiest_route_A": [[1.31, 0.84, 20.36], [2.65, 3.04, 20.36], [0.08, 3.1, 20.36], [-1.34, 2.33, 20.96], [-2.72, 3.17, 20.36], [-1.38, 5.37, 20.36], [-3.95, 5.43, 20.36], [-5.37, 4.66, 20.96], [5.34, 3.17, 20.36], [6.68, 5.37, 20.36], [4.11, 5.43, 20.36], [2.69, 4.66, 20.96], [1.31, 5.5, 20.36], [2.65, 7.69, 20.36], [0.08, 7.76, 20.36], [-1.34, 6.98, 20.96], [1.34, 3.87, 23.28], [0.01, 1.55, 23.28], [2.69, 1.56, 23.28], [-2.7, 6.2, 23.28], [-4.02, 3.88, 23.28], [-1.34, 3.89, 23.28], [5.37, 6.2, 23.28], [4.04, 3.88, 23.28], [6.72, 3.89, 23.28], [1.34, 8.53, 23.28], [0.01, 6.2, 23.28], [2.69, 6.22, 23.28], [0.0, 0.1, 13.29], [1.41, 3.83, 13.8], [0.01, 1.73, 13.8], [2.55, 1.53, 13.79], [-1.35, 2.33, 14.81], [1.32, 2.35, 15.04], [-1.34, 0.88, 15.98], [-0.09, 3.06, 16.0], [-2.62, 3.06, 15.99], [-0.0, 0.01, 16.9], [-1.34, 2.33, 17.4], [0.02, 1.45, 18.19], [2.77, 1.63, 18.18], [1.24, 3.92, 18.18], [1.34, 2.33, 19.24], [0.0, 0.0, 19.49], [-4.01, 2.34, 13.45], [-2.59, 6.13, 13.79], [-4.0, 4.02, 13.79], [-1.47, 3.84, 13.85], [-5.39, 4.67, 14.77], [-2.68, 4.66, 15.05], [-5.37, 3.21, 15.95], [-4.12, 5.4, 15.96], [-6.64, 5.39, 15.96], [-4.04, 2.33, 16.91], [-5.38, 4.66, 17.39], [-4.02, 3.78, 18.18], [-1.26, 3.96, 18.19], [-2.79, 6.25, 18.18], [-2.69, 4.66, 19.24], [-4.03, 2.33, 19.49], [4.03, 2.32, 13.42], [5.45, 6.12, 13.82], [4.06, 4.0, 13.8], [6.64, 3.88, 13.77], [2.68, 4.67, 14.78], [5.38, 4.67, 15.03], [2.69, 3.21, 15.96], [3.94, 5.39, 15.97], [1.42, 5.39, 15.97], [4.03, 2.34, 16.9], [2.68, 4.66, 17.39], [4.05, 3.78, 18.18], [6.8, 3.95, 18.18], [5.27, 6.25, 18.19], [5.38, 4.66, 19.24], [4.03, 2.33, 19.49], [-0.05, 4.65, 13.36], [1.4, 8.48, 13.78], [0.03, 6.32, 13.78], [2.57, 6.2, 13.8], [-1.33, 7.01, 14.76], [1.33, 6.99, 15.03], [-1.34, 5.55, 15.97], [-0.09, 7.72, 15.96], [-2.61, 7.72, 15.95], [-0.0, 4.66, 16.91], [-1.34, 6.98, 17.38], [0.02, 6.1, 18.18], [2.77, 6.28, 18.18], [1.24, 8.57, 18.18], [1.34, 6.98, 19.24], [0.0, 4.66, 19.49], [-1.34, 0.78, 0.55], [-2.68, 3.09, 0.55], [-0.01, 3.09, 0.54], [0.0, -0.01, 2.73], [-1.34, 2.32, 2.74], [1.35, 2.32, 2.73], [-2.68, 1.53, 4.93], [0.01, 1.53, 4.94], [2.7, 1.53, 4.95], [-1.34, 0.75, 7.13], [-2.68, 3.08, 7.13], [0.0, 3.08, 7.15], [0.0, -0.01, 9.35], [-1.36, 2.29, 9.28], [1.31, 2.3, 9.37], [-0.78, 2.75, 11.64], [2.59, 1.47, 11.5], [-5.37, 3.11, 0.55], [-6.71, 5.42, 0.55], [-4.04, 5.42, 0.55], [-4.03, 2.32, 2.73], [-5.37, 4.64, 2.74], [-2.68, 4.64, 2.72], [-6.71, 3.86, 4.94], [-4.03, 3.86, 4.93], [-1.34, 3.86, 4.94], [-5.37, 3.09, 7.14], [-6.71, 5.41, 7.16], [-4.03, 5.41, 7.15], [-4.01, 2.31, 9.34], [-5.38, 4.64, 9.35], [-2.67, 4.61, 9.33], [-6.59, 3.82, 11.5], [-3.92, 3.91, 11.49], [2.69, 3.11, 0.55], [1.36, 5.42, 0.55], [4.02, 5.42, 0.55], [4.04, 2.31, 2.73], [2.69, 4.64, 2.75], [5.38, 4.64, 2.72], [1.34, 3.86, 4.94], [4.03, 3.86, 4.95], [6.72, 3.86, 4.93], [2.69, 3.08, 7.16], [1.36, 5.4, 7.15], [4.04, 5.41, 7.14], [4.03, 2.29, 9.35], [2.7, 4.63, 9.33], [5.4, 4.63, 9.3], [1.49, 3.85, 11.51], [4.07, 3.92, 11.49], [6.66, 3.87, 11.47], [-1.34, 5.44, 0.55], [-2.68, 7.74, 0.55], [-0.01, 7.75, 0.55], [0.0, 4.64, 2.73], [-1.34, 6.97, 2.74], [1.35, 6.97, 2.72], [-2.68, 6.19, 4.94], [0.01, 6.19, 4.95], [2.69, 6.18, 4.94], [-1.33, 5.4, 7.15], [-2.68, 7.73, 7.14], [0.0, 7.73, 7.15], [-0.01, 4.61, 9.39], [-1.34, 6.95, 9.34], [1.35, 6.96, 9.32], [-2.58, 6.12, 11.5], [0.01, 6.29, 11.49], [2.66, 6.14, 11.51], [-2.77, 1.42, 11.48]]}, "run_times": ["search for forms and paths on the learned potential PET-MAD, 23 runs (107 to 165 atoms): 2 to 2,218 s each on 8 vCPUs (AMD EPYC, Intel Xeon).", "search for forms and paths on the learned potential PET-MAD, 2 runs (163 to 165 atoms): 1,096 to 2,978 s each on 16 vCPUs (AMD EPYC).", "force constants on the learned potential PET-MAD, from which DFT's optimiser starts, 24 runs (163 to 165 atoms): 43 to 118 s each on 8 vCPUs (AMD EPYC, Intel Xeon).", "r²SCAN relaxations of forms, paths and saddles in the DFT code, 32 runs (163 to 165 atoms): 23 to 252 s each on one H100.", "r²SCAN single point, with a search for lower electronic states, in the DFT code, 19 runs (107 to 165 atoms): 38 to 97 s each on one H100.", "PBEsol stresses of the perfect crystal, for its lattice, in the DFT code (1 atoms): 6 s on 16 vCPUs (AMD EPYC).", "PBEsol single point, with a search for lower electronic states, in the DFT code, 12 runs (107 to 165 atoms): 22 to 82 s each on one H100.", "RPBE stresses of the perfect crystal, for its lattice, in the DFT code (1 atoms): 5 s on 16 vCPUs (AMD EPYC).", "RPBE single point, with a search for lower electronic states, in the DFT code, 12 runs (107 to 165 atoms): 24 to 72 s each on one H100.", "r²SCAN single point, with a search for lower electronic states, in the DFT code, 2 runs (108 to 164 atoms): 37 to 96 s each on one H200.", "PBEsol single point, with a search for lower electronic states, in the DFT code (164 atoms): 34 s on one H200.", "RPBE single point, with a search for lower electronic states, in the DFT code (164 atoms): 40 s on one H200.", "r²SCAN relaxations of forms, paths and saddles in the DFT code, 6 runs (107 to 108 atoms): 635 to 1,318 s each on 16 vCPUs (AMD EPYC, AMD EPYC 9755, Intel Xeon, Intel Xeon 6975P-C)."]}